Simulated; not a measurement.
{"material": "Pnma CoB(110) on Fd-3m MgAl₂O₄(110)", "family": "metals on semiconductors and insulators", "design": {"substrate": "MgAl2O4", "film": "CoB", "fit": 1}, "method": "One abrupt interface between two stoichiometric slabs in vacuum, at 0 K, with the film strained to the substrate. Indices are on the axes of each space group's standard setting. Each crystal was relaxed beforehand in r²SCAN+rVV10 in VASP. The learned potential PET-MAD ranked its faces and endings, and with D3 chose the arrangement, and but for magnetic metals and some other magnets set the film's thinning and inner displacements and each slab's far face, which DFT holds as they are. r²SCAN+rVV10 in our DFT code (PAW, 480 eV, dipole correction) relaxed up to 6 Å on each side of the interface, and the same atoms of each slab alone, for up to three pairs of endings. The values are those of the pair with the highest work of separation less the cost of its two cuts, which is the potential's less what the bare slabs gain in DFT. Band edges are those of the unstrained bulk crystals in HSE06, plus any spin–orbit shift from r²SCAN in VASP, lined up by the atoms' potentials in each slab's middle, and followed to the interface along any field there.", "check_against_measurements": {"summary": "The barriers were compared with published measurements on 249 pairs, whatever face was measured and with a pair's two barriers related by its measured gap, and were 0.45 eV off for electrons and 0.53 for holes (root mean square), with the largest misses on wide gaps. Their differences between two substrates under one metal beat predicting none, though for electrons only narrowly without the gaps of over 5 eV, but those between two metals on one substrate didn't: they were 0.44 eV off against 0.38, though 70% of those measured at 0.2 eV or more had the right sign. The works were compared with those of 62 pairs, mostly from liquid drops on ceramics or glass and then raised by 28% (the median by which the solid metals' calculated surface energies exceed their liquids' measured surface tensions), and were 0.76 J/m² too high on average, most of all on nitrides, SiC and diamond, and their differences were worse than predicting none (1.04 against 0.54 J/m²). The dipole is unchecked. Where two metals' barriers were calculated to differ by 0.65 eV or more, the measured difference was typically a third of that, so a ranking of metals is the calculation's, and may not hold in real contacts. The 25 electron barriers that were calculated at 0.6 eV or less, with 1.5 eV or more for holes, were 0.5 eV too low on average. About a fifth of the library was added after this comparison: most of its magnets, ordered alloys and semimetals, every crystal of over 24 atoms, and those with Pr, Nd or a noble gas. Eleven electron barriers with those metals, seven of them Cr's, were then 0.77 eV off, or 0.43 without Cr on BN, which was 2.2 eV too low. Three more were stopped unfinished.", "properties": {"electron barrier": {"bar": "missed, with an error in a change of substrate of 0.63 eV, against a bar of 0.40 and 1.31 for predicting no change", "least_change_taken_as_resolved": "0.65 eV"}, "hole barrier": {"bar": "missed, with an error in a change of substrate of 0.80 eV, against a bar of 0.40 and 1.71 for predicting no change", "least_change_taken_as_resolved": "0.8 eV"}}, "failed": {"a barrier's change between two metals on one substrate": "an error of 0.44 eV, against a bar of 0.40 and 0.38 for predicting no change", "work of separation": "an error in a change of 1.04 J/m², against a bar of 0.45 and 0.54 for predicting no change"}}, "known_limit": "Against measurements of liquid metals on crystals with a gap, this method's works of separation did worse than predicting no change. They are those of ideal, clean faces, and can be many times the measured ones, above all on diamond, SiC and nitrides. Our DFT code often warns that a k-mesh, which is shifted off Γ, lacks the crystal's symmetry. For 107 bulk crystals with that warning, the HSE06 gaps were within 0.1 eV of VASP's. Its effect on the slabs is untested.", "warnings": ["Nothing tests how far the two crystals would react in time, or whether this interface could be grown. Other faces, endings or oxygen contents can give very different values."], "caution": "Some of these results are doubtful; see the notes after them.", "substrate": {"formula": "MgAl2O4", "space_group": "Fd-3m", "lattice_lengths_A": [8.062, 8.062, 8.062], "face": "(110)", "cells_in_the_ending": 1, "outer_planes_before_relaxing": "AlO, O at 0.3 Å, Mg₂Al₂O₄ at 1.6 Å, Al₂O₂ at 2.9 Å (the cut goes through a plane of Al₂O₂, and leaves it partly filled, with AlO)", "on_the_relaxed_bare_face": "each element's outermost atom lies at a depth of 0.0 Å for O, 0.3 Å for Al and 1.2 Å for Mg", "hse06_gap_eV": 7.27, "r2scan_rvv10_gap_without_spin_orbit_coupling_eV": 6.22, "spin_orbit_coupling_included": false, "bare_ionisation_energy_eV": 8.0, "bare_electron_affinity_eV": 0.73}, "film": {"formula": "CoB", "space_group": "Pnma", "lattice_lengths_A": [5.106, 3.041, 3.88], "face": "(110)", "cells_in_the_ending": 1, "outer_planes_before_relaxing": "B, Co at 0.4 Å, Co at 0.8 Å, B₂ at 1.2 Å (the cut goes through a plane of B₂, and leaves it partly filled, with B)", "on_the_relaxed_bare_face": "each element's outermost atom lies at a depth of 0.0 Å for B and 0.3 Å for Co", "note": "The lattice lengths are the unstrained crystal's, and the bare levels the strained film's.", "bare_work_function_eV": 5.3}, "fit": "2 cells of CoB(110) on 1 of MgAl₂O₄(110), with [1-10] along [1-10], in 46.0 Å² and 162 atoms; the film is strained by +3.9% and −4.1% in the plane and −0.1% along its normal", "values": {"electron_barrier_eV": 3.49, "hole_barrier_eV": 3.78, "work_of_separation_J_per_m2": 1.76, "shortest_distance_across_A": 1.43, "interface_dipole_eV": 1.08}, "standard_errors": {}, "definitions": {"electron_barrier_eV": "The substrate's conduction edge less the Fermi level.", "hole_barrier_eV": "The Fermi level less the substrate's valence edge.", "work_of_separation_J_per_m2": "The energy to part the interface into two relaxed slabs, with the film still strained.", "shortest_distance_across_A": "The shortest distance between an atom of the substrate and one of the film.", "interface_dipole_eV": "How far joining raises the film's levels against the substrate's, from where a common vacuum level puts them."}, "search": ["the learned potential PET-MAD, with D3's dispersion, relaxed 32 placings of 2 pairs of endings, and has a work of separation of 1.75 J/m² for this one", "MgAl₂O₄ ends, before relaxing and in one cell of its face, in AlO, O at 0.3 Å, Mg₂Al₂O₄ at 1.6 Å, Al₂O₂ at 2.9 Å (the cut goes through a plane of Al₂O₂, and leaves it partly filled, with AlO)", "CoB ends, before relaxing and in one cell of its face, in B, Co at 0.4 Å, Co at 0.8 Å, B₂ at 1.2 Å (the cut goes through a plane of B₂, and leaves it partly filled, with B)"], "other_endings": ["in the same DFT with CoB ending in Co, B₂ at 0.5 Å, Co at 0.9 Å, Co at 1.3 Å, which ranks 0.18 J/m² behind: electron barrier 3.25 eV, hole barrier 4.02 eV, dipole +1.19 eV and work of separation 1.50 J/m², with a bare work function of 5.17 eV for CoB and B–O nearest across (its joined cell's furthest atom, of O, moved 1.28 Å; less sure, for a rearranged joined cell)"], "bonding": "shortest distance across 1.43 Å (B–O, the film's atom first); contacts within 1.17 times their covalent radii and 0.7 Å of both atoms' shortest: B–O 2.2 per nm² at 1.43 Å, Co–O 4.4 per nm² at 1.99–2.02 Å, Co–Al 6.5 per nm² at 2.57–2.78 Å, B–Mg 2.2 per nm² at 2.60 Å, Co–Mg 2.2 per nm² at 2.75 Å", "structure": {"cell_A": [[5.7, 0.0, 0.0], [0.0, 8.062, 0.0], [0.0, 0.0, 44.8]], "symbols": "O Al O Mg Mg Al Al O O O O O O Al Al O O Mg Mg Al Al O O O O O O Al Al O O Mg Mg Al Al O O O O O O Al Al O O Mg Mg Al Al O O O O O O Al Al O O Mg Mg Al Al O O O O O O Al Al O O Mg Mg Al Al O O O O O O Al Al O O Mg Mg Al Al O O O O O Al O B Co Co B B Co Co B B Co Co B B Co Co B B Co Co B B Co Co B B Co Co B B Co Co B B Co Co B B Co Co B B Co Co B B Co Co B B Co Co B B Co Co B B Co Co B B Co Co B", "substrate_atoms": 98, "positions_from_the_learned_potential_A": [[3.7, 4.55, 7.1], [3.01, 3.0, 7.44], [2.93, 1.2, 7.31], [2.95, 5.98, 8.3], [5.48, 4.13, 8.35], [1.57, 0.89, 8.58], [4.17, 0.88, 8.72], [4.21, 2.74, 8.77], [4.38, 7.2, 8.62], [1.48, 2.97, 8.37], [1.4, 7.17, 8.51], [2.78, 1.15, 9.92], [0.07, 0.91, 9.64], [0.06, 6.99, 9.79], [2.87, 3.04, 10.07], [2.86, 4.9, 10.05], [0.0, 5.12, 10.02], [0.01, 1.99, 11.31], [2.85, 7.97, 11.41], [4.29, 5.06, 11.34], [1.42, 5.05, 11.33], [1.26, 6.92, 11.33], [1.56, 3.14, 11.36], [4.46, 6.94, 11.36], [4.14, 3.13, 11.42], [5.7, 5.15, 12.62], [2.85, 4.93, 12.62], [2.85, 3.02, 12.77], [5.7, 7.05, 12.77], [0.0, 0.9, 12.92], [2.85, 1.12, 12.92], [2.85, 6.05, 14.2], [5.7, 4.03, 14.2], [1.43, 1.01, 14.2], [4.28, 1.01, 14.2], [4.12, 2.91, 14.2], [4.43, 7.16, 14.2], [1.58, 2.91, 14.2], [1.27, 7.16, 14.2], [2.85, 1.12, 15.47], [5.7, 0.9, 15.47], [0.0, 7.05, 15.62], [2.85, 3.02, 15.62], [2.85, 4.93, 15.77], [5.7, 5.15, 15.77], [5.7, 2.02, 17.05], [2.85, 0.0, 17.05], [4.28, 5.04, 17.05], [1.43, 5.04, 17.05], [1.27, 6.95, 17.05], [1.58, 3.13, 17.05], [4.43, 6.95, 17.05], [4.12, 3.13, 17.05], [0.0, 5.15, 18.32], [2.85, 4.93, 18.32], [2.85, 3.02, 18.47], [0.0, 7.05, 18.47], [5.7, 0.9, 18.62], [2.85, 1.12, 18.62], [2.85, 6.05, 19.9], [0.0, 4.03, 19.9], [1.43, 1.01, 19.9], [4.28, 1.01, 19.9], [4.12, 2.91, 19.9], [4.43, 7.16, 19.9], [1.58, 2.91, 19.9], [1.27, 7.16, 19.9], [2.85, 1.12, 21.17], [0.0, 0.9, 21.17], [0.0, 7.05, 21.32], [2.85, 3.02, 21.32], [2.85, 4.93, 21.47], [0.0, 5.15, 21.47], [5.7, 2.02, 22.74], [2.85, 8.0, 22.69], [4.27, 5.05, 22.75], [1.41, 5.04, 22.75], [1.25, 6.94, 22.78], [1.57, 3.14, 22.72], [4.44, 6.93, 22.71], [4.12, 3.14, 22.73], [5.69, 5.12, 24.07], [2.84, 4.92, 24.02], [2.84, 3.05, 24.11], [5.67, 7.0, 24.25], [5.7, 0.96, 24.39], [2.8, 1.15, 24.18], [2.82, 6.12, 25.57], [5.66, 3.98, 25.67], [1.47, 0.94, 25.49], [4.18, 0.94, 25.41], [4.06, 2.9, 25.57], [4.32, 7.23, 25.42], [1.54, 2.84, 25.52], [1.25, 7.22, 25.6], [2.91, 1.05, 26.73], [2.75, 2.9, 26.91], [2.59, 4.83, 27.06], [2.25, 3.36, 37.7], [1.76, 5.43, 37.37], [3.9, 2.48, 36.94], [3.4, 4.45, 36.91], [0.14, 2.45, 36.66], [5.24, 4.47, 36.2], [1.75, 3.41, 35.78], [1.16, 5.44, 35.49], [3.73, 3.46, 35.27], [3.11, 5.41, 34.88], [5.37, 2.44, 34.54], [4.77, 4.44, 34.18], [1.6, 2.4, 33.98], [1.0, 4.45, 33.59], [3.25, 3.41, 33.25], [2.63, 5.45, 32.86], [5.2, 3.44, 32.69], [4.6, 5.43, 32.3], [1.12, 2.43, 31.95], [0.54, 4.42, 31.55], [3.09, 2.42, 31.39], [2.49, 4.46, 31.07], [4.71, 3.39, 30.62], [4.08, 5.47, 30.26], [1.03, 3.43, 30.11], [0.39, 5.44, 29.77], [2.59, 2.39, 29.42], [1.65, 5.41, 27.99], [4.46, 2.45, 28.71], [3.94, 4.55, 28.51], [0.42, 3.38, 28.3], [5.61, 5.31, 27.84], [2.25, 7.39, 37.7], [1.76, 1.4, 37.37], [3.9, 6.51, 36.94], [3.4, 0.42, 36.91], [0.14, 6.48, 36.66], [5.24, 0.44, 36.2], [1.75, 7.44, 35.78], [1.16, 1.41, 35.49], [3.73, 7.5, 35.27], [3.11, 1.38, 34.88], [5.37, 6.47, 34.54], [4.77, 0.41, 34.18], [1.6, 6.43, 33.98], [1.0, 0.42, 33.59], [3.25, 7.44, 33.25], [2.63, 1.42, 32.86], [5.2, 7.47, 32.69], [4.59, 1.4, 32.31], [1.12, 6.47, 31.95], [0.51, 0.38, 31.57], [3.06, 6.44, 31.38], [2.45, 0.41, 31.07], [4.69, 7.45, 30.63], [4.1, 1.39, 30.26], [0.95, 7.46, 30.06], [0.35, 1.35, 29.73], [2.61, 6.57, 29.33], [2.03, 0.43, 29.02], [4.54, 6.53, 28.68], [3.94, 0.48, 28.38], [0.54, 7.35, 28.01], [5.69, 1.41, 27.82]], "relaxed_positions_A": [[3.7, 4.55, 7.1], [3.01, 3.0, 7.44], [2.93, 1.2, 7.31], [2.95, 5.98, 8.3], [5.48, 4.13, 8.35], [1.57, 0.89, 8.58], [4.17, 0.88, 8.72], [4.21, 2.74, 8.77], [4.38, 7.2, 8.62], [1.48, 2.97, 8.37], [1.4, 7.17, 8.51], [2.78, 1.15, 9.92], [0.07, 0.91, 9.64], [0.06, 6.99, 9.79], [2.87, 3.04, 10.07], [2.86, 4.9, 10.05], [0.0, 5.12, 10.02], [0.01, 1.99, 11.31], [2.85, 7.97, 11.41], [4.29, 5.06, 11.34], [1.42, 5.05, 11.33], [1.26, 6.92, 11.33], [1.56, 3.14, 11.36], [4.46, 6.94, 11.36], [4.14, 3.13, 11.42], [5.7, 5.15, 12.62], [2.85, 4.93, 12.62], [2.85, 3.02, 12.77], [5.7, 7.05, 12.77], [0.0, 0.9, 12.92], [2.85, 1.12, 12.92], [2.85, 6.05, 14.2], [5.7, 4.03, 14.2], [1.43, 1.01, 14.2], [4.28, 1.01, 14.2], [4.12, 2.91, 14.2], [4.43, 7.16, 14.2], [1.58, 2.91, 14.2], [1.27, 7.16, 14.2], [2.85, 1.12, 15.47], [5.7, 0.9, 15.47], [0.0, 7.05, 15.62], [2.85, 3.02, 15.62], [2.85, 4.93, 15.77], [5.7, 5.15, 15.77], [5.7, 2.02, 17.05], [2.85, 0.0, 17.05], [4.28, 5.04, 17.05], [1.43, 5.04, 17.05], [1.27, 6.95, 17.05], [1.58, 3.13, 17.05], [4.43, 6.95, 17.05], [4.12, 3.13, 17.05], [0.0, 5.15, 18.32], [2.85, 4.93, 18.32], [2.85, 3.02, 18.47], [0.0, 7.05, 18.47], [5.7, 0.9, 18.62], [2.85, 1.12, 18.62], [2.85, 6.05, 19.9], [0.0, 4.03, 19.9], [1.43, 1.01, 19.9], [4.28, 1.01, 19.9], [4.12, 2.91, 19.9], [4.43, 7.16, 19.9], [1.58, 2.91, 19.9], [1.27, 7.16, 19.9], [2.85, 1.12, 21.17], [0.0, 0.9, 21.17], [0.0, 7.05, 21.32], [2.85, 3.02, 21.32], [2.85, 4.93, 21.47], [0.0, 5.15, 21.47], [5.7, 2.02, 22.74], [2.85, 8.0, 22.7], [4.27, 5.05, 22.75], [1.41, 5.04, 22.75], [1.25, 6.93, 22.76], [1.57, 3.15, 22.73], [4.44, 6.93, 22.72], [4.12, 3.14, 22.74], [5.69, 5.1, 24.06], [2.83, 4.93, 24.04], [2.83, 3.05, 24.12], [5.68, 6.99, 24.25], [5.69, 0.97, 24.4], [2.83, 1.16, 24.19], [2.83, 6.1, 25.62], [5.66, 3.98, 25.67], [1.49, 0.92, 25.46], [4.19, 0.92, 25.42], [4.06, 2.9, 25.59], [4.32, 7.21, 25.41], [1.54, 2.83, 25.54], [1.29, 7.22, 25.54], [2.9, 1.02, 26.73], [2.75, 2.87, 26.94], [2.56, 4.79, 27.15], [2.21, 3.37, 37.78], [1.72, 5.45, 37.45], [3.86, 2.49, 37.03], [3.35, 4.46, 36.99], [0.1, 2.46, 36.75], [5.2, 4.48, 36.29], [1.71, 3.42, 35.87], [1.12, 5.46, 35.58], [3.69, 3.48, 35.36], [3.07, 5.42, 34.96], [5.32, 2.45, 34.63], [4.73, 4.45, 34.27], [1.56, 2.41, 34.06], [0.96, 4.47, 33.68], [3.21, 3.43, 33.33], [2.59, 5.46, 32.95], [5.16, 3.45, 32.78], [4.58, 5.43, 32.39], [1.09, 2.46, 32.0], [0.51, 4.44, 31.63], [3.08, 2.45, 31.47], [2.49, 4.49, 31.12], [4.71, 3.4, 30.66], [4.09, 5.5, 30.34], [1.04, 3.46, 30.16], [0.4, 5.44, 29.79], [2.56, 2.37, 29.46], [1.66, 5.46, 28.04], [4.44, 2.47, 28.78], [3.96, 4.6, 28.56], [0.39, 3.39, 28.32], [5.6, 5.37, 27.86], [2.21, 7.4, 37.78], [1.72, 1.42, 37.45], [3.86, 6.52, 37.03], [3.35, 0.43, 36.99], [0.1, 6.49, 36.75], [5.2, 0.45, 36.29], [1.71, 7.45, 35.87], [1.12, 1.43, 35.58], [3.69, 7.51, 35.36], [3.07, 1.39, 34.96], [5.32, 6.48, 34.63], [4.73, 0.42, 34.27], [1.56, 6.44, 34.06], [0.96, 0.43, 33.68], [3.21, 7.46, 33.33], [2.59, 1.43, 32.95], [5.16, 7.48, 32.78], [4.58, 1.41, 32.4], [1.09, 6.48, 32.0], [0.48, 0.4, 31.65], [3.07, 6.47, 31.48], [2.46, 0.44, 31.16], [4.68, 7.47, 30.66], [4.09, 1.41, 30.33], [0.96, 7.48, 30.16], [0.35, 1.37, 29.76], [2.61, 6.57, 29.41], [2.08, 0.42, 29.14], [4.54, 6.56, 28.72], [3.95, 0.49, 28.38], [0.57, 7.38, 28.12], [5.65, 1.45, 27.86]], "largest_force_eV_per_A": 0.045}, "notes_on_the_results": {"warnings": ["MgAl₂O₄'s bare levels, and so the dipole, are those of its partly filled plane, and may be far from a real surface's. So may the line-up, where the crystals hardly bond.", "The joined cell has rearranged, moving an atom of B in CoB by 1.5 Å, and another search could end elsewhere."]}, "run_times": ["structure search with the learned potential PET-MAD and D3 (162 atoms): 568 s on 16 vCPUs (AMD EPYC).", "r²SCAN+rVV10 potentials and edges of a bulk crystal in our DFT code (14 atoms): 4 s on 16 vCPUs (AMD EPYC).", "HSE06 band edges of a bulk crystal in our DFT code (14 atoms): 11 s on 16 vCPUs (Intel Xeon).", "r²SCAN+rVV10 relaxation of a slab in our DFT code, 5 runs (64 to 162 atoms): 47 to 324 s each on 16 vCPUs (AMD EPYC).", "r²SCAN+rVV10 single point of a slab in our DFT code, 5 runs (64 to 162 atoms): 46 to 309 s each on 16 vCPUs (AMD EPYC, Intel Xeon)."]}